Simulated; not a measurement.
{"formula": "Cs3Ag(PO4)2", "space_group": "C2/m", "property": "lattice thermal conductivity", "of": {"temperature_K": 300}, "method": {"name": "harmonic phonons by finite displacements in r²SCAN", "program": "Our DFT code for the forces and phonopy 4.13 for the interpolation, with our own scripts for the force constants and sums", "known_error": "In our tests of r²SCAN, 11 of 136 crystals with a measured structure had an imaginary mode, and in 7 crystals whose lowest mode was at 20i to 73i cm⁻¹, VASP's lay within 9 cm⁻¹ of it."}, "notes": ["Wavevectors q are in the reciprocal axes of the conventional cell.", "The remaining notes are on the crystal's structure and ground state.", "In our tests on oxides and fluorides of Cu or Ag that is beyond divalent, the gap in r²SCAN was typically 45 to 65% narrower than HSE06's, which may itself be too wide."], "caution": "Some of these results are doubtful; see the notes after them.", "structure": {"cell": {"a": 12.771, "b": 5.206, "c": 8.399, "beta": 97.21}, "sites": [["Cs", "2a", 0, 0, 0], ["Cs", "4i", 0.2887, 0, 0.7382], ["Ag", "2c", 0, 0, 0.5], ["P", "4i", 0.4135, 0, 0.2907], ["O", "4i", 0.326, 0, 0.395], ["O", "4i", 0.3785, 0, 0.1107], ["O", "8j", 0.0113, 0.2583, 0.6783]], "relaxed_in": "r²SCAN", "starting_structure": "a guess, made by putting other elements into another crystal's structure, and relaxing or resizing it with learned potentials"}, "values": {"conductivity_W_per_m_K": null}, "ground_state": {"method": "r²SCAN", "program": "our DFT code", "energy_above_hull_meV_per_atom": 0, "magnetic_order": "none"}, "notes_on_the_results": {"notes": ["No conductivity was calculated, since the Boltzmann equation needs every phonon to be real.", "There are imaginary modes at 4 of the 6 wavevectors that were calculated. The lowest calculated mode is 54i cm⁻¹ at q = (1, 0, 1/2). It has 82% of its kinetic energy on O and 16% on Cs. O moves furthest. So the crystal would distort at 0 K, unless zero-point motion prevents it. Heat can make such a structure stable, which harmonic phonons can't show."]}, "run_times": {"this_property": ["Our DFT code, r²SCAN single point (14 atoms, 120 k-points): 23 s on 4 vCPUs (Intel Xeon).", "Our DFT code, r²SCAN single point, 116 runs: from 6 s (14 atoms, 120 k-points) to 77 s (28 atoms, 60 k-points) on 16 vCPUs, summing to 57 min.", "Our DFT code, r²SCAN DFPT permittivity and Born charges with their ground state (14 atoms, 100 k-points, further k-points of its own for the field's response): 31 s on 16 vCPUs (Intel Xeon).", "phonopy, phonon spectrum and thermal properties from given force constants (14 atoms): 5 s on 4 vCPUs (AMD EPYC).", "phonopy, phonon density of states from given force constants (14 atoms): 3 s on 4 vCPUs (AMD EPYC).", "Together these used 15 vCPU-hours."]}}